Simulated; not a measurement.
{"series": "B at the Σ9 (114)[1-10] symmetric tilt boundary of fcc metals", "what_changes": "the host", "about": "These values are gathered from the members' own records, and the series may have further members that aren't given here. A pair of members is compared in the methods that have both. The methods disagree on it if two put it in opposite orders, each by more than any stated margin, and it's otherwise too close to tell if one is within that margin. Signs are counted likewise. A percentage is null where the mean size is within the margin. Agreement between methods doesn't show that they're right.", "quantities": [{"quantity": "segregation energy, in eV: the guest's lowest form at the boundary less its lowest in the bulk, so negative where it's bound", "methods_and_checks": ["r²SCAN relaxations, from a learned potential's search, with the other methods as single points on those structures, scaled to their own lattices. They're at 0 K, with one guest in a small periodic cell. In our tests on 14 cases in metals, twice the area moved the lowest segregation energy by 0.04 eV on average (6% of the mean size, and at most 0.20 eV), and the change in the work of separation by 0.05 eV on average (5% of the mean size, and at most 0.39 eV). Harder searches on other potentials found a form over 0.05 eV lower, in the bulk or at the boundary, in none of 40 random cases, and on the faces in 1 of 40. This sort missed its lab check, of segregation energies in metals. Differences between guests' enthalpies in one metal were off by 0.43 eV, or 139% of their measured size. The median of three of our higher-energy boundaries stood for a polycrystal. Ours is the lowest site's energy at 0 K, while a measurement is made hot, and averages over many sites."], "members": [{"member": "Rh", "r²SCAN": -0.62, "PBEsol": -0.65, "RPBE": -0.53}, {"member": "Ir", "r²SCAN": -1.68, "PBEsol": -1.9, "RPBE": -1.56}], "agreement": {"margin": 0.05, "all methods": {"on_each_member's_sign": {"agree": 2, "disagree": 0}, "on_each_pair's_order": {"agree": 1, "disagree": 0}}, "PBEsol against r²SCAN": {"on_each_member's_sign": {"agree": 2, "disagree": 0}, "on_each_pair's_order": {"agree": 1, "disagree": 0}, "mean_difference": -0.125, "mean_absolute_difference_as_percent_of_the_mean_size": 10.9, "mean_absolute_difference_in_changes_between_members_as_percent_of_their_mean_size": 17.9}, "RPBE against r²SCAN": {"on_each_member's_sign": {"agree": 2, "disagree": 0}, "on_each_pair's_order": {"agree": 1, "disagree": 0}, "mean_difference": 0.105, "mean_absolute_difference_as_percent_of_the_mean_size": 9.1, "mean_absolute_difference_in_changes_between_members_as_percent_of_their_mean_size": 2.8}}}, {"quantity": "change in the ideal work of separation, in eV for each guest, when the boundary is parted into two free faces, with the guest in its lowest form on or just under either face", "methods_and_checks": ["r²SCAN relaxations, from a learned potential's search, with the other methods as single points on those structures, scaled to their own lattices. They're at 0 K, with one guest in a small periodic cell. In our tests on 14 cases in metals, twice the area moved the lowest segregation energy by 0.04 eV on average (6% of the mean size, and at most 0.20 eV), and the change in the work of separation by 0.05 eV on average (5% of the mean size, and at most 0.39 eV). Harder searches on other potentials found a form over 0.05 eV lower, in the bulk or at the boundary, in none of 40 random cases, and on the faces in 1 of 40. This sort passed its lab check, of the sign of a guest's effect on cohesion in metals. Most of those measurements are loose, and the size of the change is unchecked."], "members": [{"member": "Rh", "note": "Relaxed again without the guest, the host of the lowest form on the faces ends in another form, 0.54 eV below the clean parted cell in r²SCAN. The guest's energies there count from that host. If it takes that form only once the guest has gone, they're too high by as much. In r²SCAN, on the faces, the cell without the guest is magnetic, which may be an artefact. So its faces are metastable, and the value of a guest that disturbs them is unsure by up to about 0.5 eV.", "r²SCAN": -0.63, "PBEsol": -0.62, "RPBE": -0.48}, {"member": "Ir", "note": "The parted cell's thin grains or its second boundary changed as it relaxed. ", "r²SCAN": -0.71, "PBEsol": -0.5, "RPBE": -0.53}], "agreement": {"margin": 0.05, "all methods": {"on_each_member's_sign": {"agree": 2, "disagree": 0}, "on_each_pair's_order": {"agree": 0, "disagree": 1}}, "PBEsol against r²SCAN": {"on_each_member's_sign": {"agree": 2, "disagree": 0}, "on_each_pair's_order": {"agree": 0, "disagree": 1}, "mean_difference": 0.11, "mean_absolute_difference_as_percent_of_the_mean_size": 16.4, "mean_absolute_difference_in_changes_between_members_as_percent_of_their_mean_size": 250.0}, "RPBE against r²SCAN": {"on_each_member's_sign": {"agree": 2, "disagree": 0}, "on_each_pair's_order": {"agree": 0, "disagree": 0, "too_close_to_tell": 1}, "mean_difference": 0.165, "mean_absolute_difference_as_percent_of_the_mean_size": 24.6, "mean_absolute_difference_in_changes_between_members_as_percent_of_their_mean_size": 37.5}}}]}